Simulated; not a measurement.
{"formula": "HgAs2", "space_group": "P2_1/c", "property": "Bader charges", "method": {"name": "r²SCAN+rVV10, with Bader's analysis of the density", "program": "our DFT code", "known_error": "In our tests on over 100 crystals, our DFT code's and VASP's mean charges of an element differed by 0.01 e in the median, and by about 0.3 e at most, in perchlorates, where our DFT code's match a calculation with all the electrons."}, "notes": ["A Bader charge is not an oxidation state: in a salt it's usually smaller, and in an alloy it also counts how the atoms share the space.", "Our own script averages the atoms' charges, and gives any maximum of the density on a bond between two like atoms of a non-metal or metalloid to those atoms.", "The values leave out spin–orbit coupling."], "caution": "The crystal's structure or ground state is in some doubt; see the notes after the results.", "values": {"mean_charges_e": {"Hg": 0.13, "As": -0.07}, "mean_basin_volumes_Å3": {"Hg": 28.4, "As": 25.4}}, "structure": {"cell": {"a": 9.84, "b": 7.824, "c": 8.395, "beta": 101.04}, "sites": [["Hg", "4e", 0.0751, 0.2223, 0.2972], ["Hg", "4e", 0.3903, 0.578, 0.2761], ["As", "4e", 0.095, 0.7025, 0.9617], ["As", "4e", 0.2153, 0.5253, 0.4695], ["As", "4e", 0.2682, 0.481, 0.9401], ["As", "4e", 0.3782, 0.5836, 0.7214]], "relaxed_in": "r²SCAN+rVV10", "starting_structure": "a guess, made by putting other elements into another crystal's structure, and relaxing or resizing it with learned potentials"}, "ground_state": {"method": "r²SCAN+rVV10", "program": "our DFT code", "energy_above_hull_meV_per_atom": 62, "magnetic_order": "none"}, "notes_on_the_results": {"notes": ["The remaining notes are on the crystal's structure and ground state.", "The crystal's relaxation moved far from the starting structure.", "Another structure of this formula, one built by analogy with a form of CdAs₂, in space group I4_122, lies 25 meV per atom below the crystal.", "In r²SCAN+rVV10, a gap as narrow as this crystal's is often half the real one, or less."]}, "run_times": {"this_property": ["Our DFT code, r²SCAN+rVV10 single point with Bader charges (24 atoms, 60 k-points): 50 s on 16 vCPUs (Intel Xeon)."]}}